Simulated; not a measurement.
{"series": "On the (110) face of a rutile dioxide, CCl₄ hands one Cl to a metal atom, while the rest of it bonds to an O atom", "what_changes": "the compound", "about": "These values are gathered from the members' own records, and the series may have further members that aren't given here. A pair of members is compared in the methods that have both. The methods disagree on it if two put it in opposite orders, each by more than any stated margin, and it's otherwise too close to tell if one is within that margin. Signs are counted likewise. A percentage is null where the mean size is within the margin. Agreement between methods doesn't show that they're right.", "quantities": [{"quantity": "the adsorption energy, in eV", "methods_and_checks": ["A model of a step in thermal atomic layer etching. Materials and reagents are varied systematically, so this pair needn't be a known or workable etch. A star marks what is bound to the surface. Each gas is the one written molecule, though some would condense or form dimers, as those of Al and Ga do strongly. Plane-wave PAW DFT on slabs in the DFT code, with no zero-point terms. A learned potential proposed the structures, r²SCAN+rVV10 converged them, and any other method is a single point on those. This sort of step hasn't been checked against measurements on surfaces. RPBE has no dispersion term, so can put a state that dispersion binds, as it does a large adsorbed molecule, far too high. The methods' agreement is therefore also counted without it. A search with twice the effort and another seed led DFT to a highest saddle or a product over 0.1 eV lower in 8 of 28 repeated cases (by up to 1.19 eV), and to another sort of outcome in 3. On bare oxides alone, it found a lower one in 4 of 7. Products in which the halogen has also taken the site of one of the surface's O weren't sought, so the series leave out the few that turned up. "], "members": [{"member": "SnO₂", "note": "O* + CCl₄ → O–CCl₃* + Cl*. Its own record lists a doubt.", "r²SCAN+rVV10": -0.94, "HSE06-D3(BJ)": -0.93, "rev-vdW-DF2": -0.72, "RPBE": 0.36}, {"member": "TiO₂", "note": "O* + CCl₄ → O–CCl₃* + Cl*. Its own record lists a doubt.", "r²SCAN+rVV10": -0.73, "HSE06-D3(BJ)": -0.82, "rev-vdW-DF2": -0.58, "RPBE": 0.44}], "agreement": {"margin": 0.03, "all methods but RPBE": {"on_each_member's_sign": {"agree": 2, "disagree": 0}, "on_each_pair's_order": {"agree": 1, "disagree": 0}}, "all methods": {"on_each_member's_sign": {"agree": 0, "disagree": 2}, "on_each_pair's_order": {"agree": 1, "disagree": 0}}, "HSE06-D3(BJ) against r²SCAN+rVV10": {"on_each_member's_sign": {"agree": 2, "disagree": 0}, "on_each_pair's_order": {"agree": 1, "disagree": 0}, "mean_difference": -0.04, "mean_absolute_difference_as_percent_of_the_mean_size": 6.0, "mean_absolute_difference_in_changes_between_members_as_percent_of_their_mean_size": 47.6}, "rev-vdW-DF2 against r²SCAN+rVV10": {"on_each_member's_sign": {"agree": 2, "disagree": 0}, "on_each_pair's_order": {"agree": 1, "disagree": 0}, "mean_difference": 0.185, "mean_absolute_difference_as_percent_of_the_mean_size": 22.2, "mean_absolute_difference_in_changes_between_members_as_percent_of_their_mean_size": 33.3}, "RPBE against r²SCAN+rVV10": {"on_each_member's_sign": {"agree": 0, "disagree": 2}, "on_each_pair's_order": {"agree": 1, "disagree": 0}, "mean_difference": 1.23, "mean_absolute_difference_as_percent_of_the_mean_size": 147.9, "mean_absolute_difference_in_changes_between_members_as_percent_of_their_mean_size": 61.9}}}]}